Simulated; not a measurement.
{"formula": "NaAcCr2O8", "space_group": "I-4m2", "property": "effective masses", "method": {"name": "r²SCAN without spin–orbit coupling or phonons, as the bare bands' conductivity masses, averaged over each edge's carriers at 300 K", "program": "The DFT code and BoltzTraP2 26.3.1"}, "notes": ["A carrier's mass is the harmonic mean over directions.", "The distance to the next band is the least at one k-point, among the states within 0.1 eV of the edge.", "The remaining notes are on the crystal's structure and ground state.", "In a chromate or an alkali metal's vanadate, the gap in r²SCAN can be too wide, as four were by 15 to 23% in our tests."], "caution": "Some of these results are doubtful; see the notes after them.", "values": {"electron_mass_mₑ": 1.5, "electron_masses_by_direction_mₑ": {"in the ab plane": 1.5, "along c": 1.6}, "electron_density_of_states_mass_mₑ": 1.5, "effective_density_of_conduction_states_at_300_K_per_cm3": 4.4e+19, "conduction_bottom_at": "Γ", "distance_to_the_next_conduction_band_eV": 0.31, "hole_mass_mₑ": 5.5, "hole_masses_by_direction_mₑ": {"in the ab plane": 4.6, "along c": 9.5}, "hole_density_of_states_mass_mₑ": 8.1, "effective_density_of_valence_states_at_300_K_per_cm3": 5.8e+20, "valence_top_at": "Γ", "distance_to_the_next_valence_band_eV": 0.0}, "structure": {"cell": {"a": 7.496, "c": 6.571}, "sites": [["Na", "2a", 0, 0, 0], ["Cr", "2b", 0, 0, 0.5], ["Cr", "2c", 0, 0.5, 0.25], ["Ac", "2d", 0, 0.5, 0.75], ["O", "8i", 0.175, 0, 0.3508], ["O", "8i", 0.3269, 0, 0.9035]], "relaxed_in": "r²SCAN", "starting_structure": "a guess, made by putting other elements into another crystal's structure, and relaxing or resizing it with learned potentials"}, "ground_state": {"method": "r²SCAN", "program": "dft", "energy_above_hull_meV_per_atom": 0, "magnetic_order": "none"}, "notes_on_the_results": {"on_the_method": {"known_error": "We have no test on bands as narrow as its holes', whose masses depend strongly on the functional, and whose real carriers often hop as small polarons, while in our tests the electrons' masses of 12 semiconductors were 8% off HSE06's."}}, "run_times": {"this_property": ["r²SCAN single point with band energies, 2 runs (12 atoms, 45 k-points): 29 s (bands at 40 k-points) and 36 s (bands at 79 k-points) on 4 vCPUs (Intel Xeon).", "r²SCAN single point with band energies, 3 runs (12 atoms, 45 k-points): from 10 s (bands at 206 k-points) to 37 s (bands at 320 k-points) on 16 vCPUs, summing to 62 s.", "BoltzTraP2, band interpolation and Boltzmann transport (12 atoms, 8 bands, 301 irreducible k-points): 7 s on 4 vCPUs (AMD EPYC).", "Together these used 21 vCPU-minutes."]}}